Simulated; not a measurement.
{"series": "On the (111) face of a bixbyite oxide, MoF₆ converts the oxide: a metal atom leaves with F ligands, and the rest of the reagent stays", "what_changes": "the compound", "about": "These values are gathered from the members' own records, and the series may have further members that aren't given here. A pair of members is compared in the methods that have both. The methods disagree on it if two put it in opposite orders, each by more than any stated margin, and it's otherwise too close to tell if one is within that margin. Signs are counted likewise. A percentage is null where the mean size is within the margin. Agreement between methods doesn't show that they're right.", "quantities": [{"quantity": "the energy of the conversion, in eV", "methods_and_checks": ["A model of a step in thermal atomic layer etching. Materials and reagents are varied systematically, so this pair needn't be a known or workable etch. Each value is the energy of its equation's right side less the left, so a large positive one is a very unfavourable step. What isn't in square brackets is a gas. Each gas is the one written molecule, though some would condense or form dimers, as those of Al and Ga do strongly. A conversion counts from the free reagent and the bare surface, so it includes the binding of all that stays. The merely adsorbed reagent may lie far lower, so a negative value doesn't show that the oxide is etched. Plane-wave PAW DFT, with no zero-point terms. Learned potentials proposed the structures, r²SCAN+rVV10 converged them, and any other method is a single point on those. RPBE has no dispersion term, so can put a state that dispersion binds, as it does a large adsorbed molecule, far too high. This sort of step hasn't been checked against measurements on surfaces. With two or more ligands on the atom, one search alone can miss a far lower form. "], "members": [{"member": "In₂O₃", "note": "[surface] + MoF₆ → [converted surface, 3 F] + InF₃. HSE06-D3(BJ) is less sure here.", "r²SCAN+rVV10": -0.95, "HSE06-D3(BJ)": -1.21, "rev-vdW-DF2": -0.83, "RPBE": -0.98, "ωB97M-V": -1.43}, {"member": "Y₂O₃", "note": "[surface] + MoF₆ → [converted surface, 3 F] + YF₃.", "r²SCAN+rVV10": -5.35, "HSE06-D3(BJ)": -5.47, "rev-vdW-DF2": -5.17, "RPBE": -5.28, "ωB97M-V": -5.75}], "agreement": {"margin": 0.03, "all methods but RPBE": {"on_each_member's_sign": {"agree": 2, "disagree": 0}, "on_each_pair's_order": {"agree": 1, "disagree": 0}}, "all methods": {"on_each_member's_sign": {"agree": 2, "disagree": 0}, "on_each_pair's_order": {"agree": 1, "disagree": 0}}, "HSE06-D3(BJ) against r²SCAN+rVV10": {"on_each_member's_sign": {"agree": 2, "disagree": 0}, "on_each_pair's_order": {"agree": 1, "disagree": 0}, "mean_difference": -0.19, "mean_absolute_difference_as_percent_of_the_mean_size": 6.0, "mean_absolute_difference_in_changes_between_members_as_percent_of_their_mean_size": 3.2}, "rev-vdW-DF2 against r²SCAN+rVV10": {"on_each_member's_sign": {"agree": 2, "disagree": 0}, "on_each_pair's_order": {"agree": 1, "disagree": 0}, "mean_difference": 0.15, "mean_absolute_difference_as_percent_of_the_mean_size": 4.8, "mean_absolute_difference_in_changes_between_members_as_percent_of_their_mean_size": 1.4}, "ωB97M-V against r²SCAN+rVV10": {"on_each_member's_sign": {"agree": 2, "disagree": 0}, "on_each_pair's_order": {"agree": 1, "disagree": 0}, "mean_difference": -0.44, "mean_absolute_difference_as_percent_of_the_mean_size": 14.0, "mean_absolute_difference_in_changes_between_members_as_percent_of_their_mean_size": 1.8}, "RPBE against r²SCAN+rVV10": {"on_each_member's_sign": {"agree": 2, "disagree": 0}, "on_each_pair's_order": {"agree": 1, "disagree": 0}, "mean_difference": 0.02, "mean_absolute_difference_as_percent_of_the_mean_size": 1.6, "mean_absolute_difference_in_changes_between_members_as_percent_of_their_mean_size": 2.3}}}]}